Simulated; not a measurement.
{"formula": "TiVIn2", "space_group": "P4/mmm", "property": "magnetic ordering temperature, exchange couplings and magnons", "method": {"name": "r²SCAN linear response, with a classical Monte Carlo", "program": "The DFT code and UppASD 6.0.2"}, "notes": ["The spins are turned slightly, with all the electrons free to relax, and the energy is mapped on E = −Σ J e·e over pairs of unit vectors, so a positive J favours parallel spins.", "The Curie–Weiss temperature is much rougher than an ordering temperature, and can have the wrong sign where couplings compete.", "A coupling's neighbours are the number of such pairs that an atom of its first site has, on average.", "The remaining notes are on the crystal's structure and ground state.", "r²SCAN can give a metal moments that are too large, or that the real one lacks, and can choose the wrong order."], "caution": "Some of these results are doubtful; see the notes after them.", "values": {"neel_temperature_K": 1450, "mean_field_temperature_K": 2090, "curie_weiss_temperature_K": -1820, "model_keeps_the_order": true, "magnon_bandwidth_meV": 519, "fastest_magnon_speed_km_per_s": 190, "mean_spins_with_what_they_induce_μB": {"V": 2.21}, "chief_couplings": [{"pair": "V–V", "distance_Å": 2.98, "neighbours": 4, "spins": "opposed", "J_meV": -119.4}, {"pair": "V–V", "distance_Å": 4.22, "neighbours": 4, "spins": "parallel", "J_meV": -4.6}, {"pair": "V–V", "distance_Å": 5.96, "neighbours": 4, "spins": "parallel", "J_meV": 7.1}, {"pair": "V–V", "distance_Å": 10.78, "neighbours": 16, "spins": "opposed", "J_meV": -1.1}]}, "structure": {"cell": {"a": 2.981, "c": 8.472}, "sites": [["Ti", "1a", 0, 0, 0], ["V", "1b", 0, 0, 0.5], ["In", "2h", 0.5, 0.5, 0.254]], "relaxed_in": "r²SCAN", "starting_structure": "a guess, made by putting other elements into a known structure and scaling its cell"}, "ground_state": {"method": "r²SCAN", "program": "dft", "energy_above_hull_meV_per_atom": null, "magnetic_order": "antiferromagnetic"}, "notes_on_the_results": {"notes": ["In this calculation it is a metal. The moment on Ti (1.02 μB) counts as induced, and not as a spin. Induced moments are by Hirshfeld's partitioning.", "All of one atom's couplings add up to: V +539 meV. In such a sum each counts as positive where it favours this order. The model fades them out between 12 and 24 Å, and each sum is of the faded ones, though the chief couplings are given whole. In the model, parallel spins lie 505 meV per spin above this order, with the structure held.", "In the model this order is stable against every small turn, so no spiral, canting or other order lies lower.", "The magnons are from linear spin-wave theory without anisotropy. The higher magnons would be broadened by the electrons' spin flips.", "The response is on a k-mesh of 576 points, with a smearing of 0.1 eV.", "A metal's distant couplings converge slowly. In our test on 142 metals of up to 16 atoms, by the force theorem, a k-mesh 1.5 times as fine, with the couplings faded out by 36 Å, changed the mean-field temperature by a median 1%. It changed those stiffnesses and magnon speeds that we would give as values by a median 3%, and one in ten by over 14%, and it reversed the order's stability against small turns in 9 of the metals.", "The remaining notes are on the crystal's structure and ground state.", "The energy above the hull isn't given, since it didn't pass our checks."]}, "run_times": {"this_property": ["r²SCAN single point (8 atoms, 100 k-points, spin-polarised, light settings): 5 s on 4 vCPUs (AMD EPYC).", "r²SCAN single point with exchange couplings (8 atoms, 576 k-points, spin-polarised): 10 min on 4 vCPUs (Intel Xeon).", "UppASD, classical Heisenberg Monte Carlo temperature scan with the model's ground state and spin waves (2 spins and 752 couplings per cell, supercells of some thousands of spins): 6.4 min on 2 vCPUs (AMD EPYC).", "Together these used 53 vCPU-minutes."]}}